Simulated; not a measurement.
{"material": "Pm-3m ScPt₃(111) on P6₃/mmc LiO(0001)", "family": "metals on semiconductors and insulators", "design": {"substrate": "LiO", "film": "ScPt3", "fit": 1}, "method": "One abrupt interface between two stoichiometric slabs in vacuum, at 0 K, with the film strained to the substrate. Indices are on the axes of each space group's standard setting. Each crystal was relaxed beforehand in r²SCAN+rVV10 in VASP. The learned potential PET-MAD ranked its faces and endings, and with D3 chose the arrangement, and but for magnetic metals and some other magnets set the film's thinning and inner displacements and each slab's far face, which DFT holds as they are. r²SCAN+rVV10 in our DFT code (PAW, 480 eV, dipole correction) relaxed up to 6 Å on each side of the interface, and the same atoms of each slab alone, for up to three pairs of endings. The values are those of the pair with the highest work of separation less the cost of its two cuts, which is the potential's less what the bare slabs gain in DFT. Band edges are those of the unstrained bulk crystals in HSE06, plus any spin–orbit shift from r²SCAN in VASP, lined up by the atoms' potentials in each slab's middle, and followed to the interface along any field there.", "check_against_measurements": {"summary": "The barriers were compared with published measurements on 249 pairs, whatever face was measured and with a pair's two barriers related by its measured gap, and were 0.45 eV off for electrons and 0.53 for holes (root mean square), with the largest misses on wide gaps. Their differences between two substrates under one metal beat predicting none, though for electrons only narrowly without the gaps of over 5 eV, but those between two metals on one substrate didn't: they were 0.44 eV off against 0.38, though 70% of those measured at 0.2 eV or more had the right sign. The works were compared with those of 62 pairs, mostly from liquid drops on ceramics or glass and then raised by 28% (the median by which the solid metals' calculated surface energies exceed their liquids' measured surface tensions), and were 0.76 J/m² too high on average, most of all on nitrides, SiC and diamond, and their differences were worse than predicting none (1.04 against 0.54 J/m²). The dipole is unchecked. Where two metals' barriers were calculated to differ by 0.65 eV or more, the measured difference was typically a third of that, so a ranking of metals is the calculation's, and may not hold in real contacts. The 25 electron barriers that were calculated at 0.6 eV or less, with 1.5 eV or more for holes, were 0.5 eV too low on average. About a fifth of the library was added after this comparison: most of its magnets, ordered alloys and semimetals, every crystal of over 24 atoms, and those with Pr, Nd or a noble gas. Eleven electron barriers with those metals, seven of them Cr's, were then 0.77 eV off, or 0.43 without Cr on BN, which was 2.2 eV too low. Three more were stopped unfinished.", "properties": {"electron barrier": {"bar": "missed, with an error in a change of substrate of 0.63 eV, against a bar of 0.40 and 1.31 for predicting no change", "least_change_taken_as_resolved": "0.65 eV"}, "hole barrier": {"bar": "missed, with an error in a change of substrate of 0.80 eV, against a bar of 0.40 and 1.71 for predicting no change", "least_change_taken_as_resolved": "0.8 eV"}}, "failed": {"a barrier's change between two metals on one substrate": "an error of 0.44 eV, against a bar of 0.40 and 0.38 for predicting no change", "work of separation": "an error in a change of 1.04 J/m², against a bar of 0.45 and 0.54 for predicting no change"}}, "known_limit": "Against measurements of liquid metals on crystals with a gap, this method's works of separation did worse than predicting no change. They are those of ideal, clean faces, and can be many times the measured ones, above all on diamond, SiC and nitrides.", "warnings": ["Nothing tests how far the two crystals would react in time, or whether this interface could be grown. Other faces, endings or oxygen contents can give very different values."], "caution": "Some of these results are doubtful; see the notes after them.", "substrate": {"formula": "LiO", "space_group": "P6_3/mmc", "lattice_lengths_A": [3.1, 3.1, 7.562], "face": "(0001)", "cells_in_the_ending": 2, "outer_planes_before_relaxing": "Li, O₂ at 1.1 Å, Li₂ at 1.9 Å, O₂ at 2.7 Å", "on_the_relaxed_bare_face": "each element's outermost atom lies at a depth of 0.0 Å for Li and 0.6 Å for O", "hse06_gap_eV": 4.36, "r2scan_rvv10_gap_without_spin_orbit_coupling_eV": 2.72, "spin_orbit_coupling_included": false, "bare_ionisation_energy_eV": 4.11, "bare_electron_affinity_eV": -0.25}, "film": {"formula": "ScPt3", "space_group": "Pm-3m", "lattice_lengths_A": [3.973, 3.973, 3.973], "face": "(111)", "cells_in_the_ending": 1, "outer_planes_before_relaxing": "ScPt₃, ScPt₃ at 2.3 Å", "on_the_relaxed_bare_face": "each element's outermost atom lies at a depth of 0.0 Å for Sc and 0.1 Å for Pt", "note": "The lattice lengths are the unstrained crystal's, and the bare levels the strained film's.", "bare_work_function_eV": 5.0}, "fit": "2 cells of ScPt₃(111) on 6 of LiO(0001), with [10-1] along [01-10], in 49.9 Å² and 168 atoms; the film is strained by −4.4% and −4.4% in the plane and +3.6% along its normal", "values": {"electron_barrier_eV": 3.23, "hole_barrier_eV": 1.13, "work_of_separation_J_per_m2": 1.78, "shortest_distance_across_A": 1.92, "interface_dipole_eV": 2.01}, "standard_errors": {}, "definitions": {"electron_barrier_eV": "The substrate's conduction edge less the Fermi level.", "hole_barrier_eV": "The Fermi level less the substrate's valence edge.", "work_of_separation_J_per_m2": "The energy to part the interface into two relaxed slabs, with the film still strained.", "shortest_distance_across_A": "The shortest distance between an atom of the substrate and one of the film.", "interface_dipole_eV": "How far joining raises the film's levels against the substrate's, from where a common vacuum level puts them."}, "search": ["the learned potential PET-MAD, with D3's dispersion, relaxed 32 placings, and has a work of separation of 2.00 J/m² for this one", "LiO(0001) is made neutral by a partly filled outer plane, and ends, before relaxing and in 2 cells of its face, in Li, O₂ at 1.1 Å, Li₂ at 1.9 Å, O₂ at 2.7 Å", "ScPt₃ ends, before relaxing and in one cell of its face, in ScPt₃, ScPt₃ at 2.3 Å"], "other_endings": [], "bonding": "shortest distance across 1.92 Å (Sc–O, the film's atom first); contacts within 1.17 times their covalent radii and 0.7 Å of both atoms' shortest: Sc–O 6.0 per nm² at 1.92–2.09 Å, Pt–O 2.0 per nm² at 2.06 Å, Pt–Li 10.0 per nm² at 2.67–3.00 Å, Sc–Li 2.0 per nm² at 2.89 Å", "structure": {"cell_A": [[-4.651, -2.685, 0.0], [4.651, -8.055, 0.0], [0.0, 0.0, 46.08]], "symbols": "Li O O Li Li O O Li Li O O Li Li O O Li Li O O Li Li O O Li Li O O Li Li O O Li Li O O Li Li O O Li Li O O Li Li O O Li Li O O Li Li O O Li Li O O Li Li O O Li Li O O Li Li O O Li Li O O Li Li O O Li Li O O Li Li O O Li Li O O Li Li O O Li Li O O Li Li O O Li Li O O Li Li O O Li Li O O Li Li O O Li Sc Pt Pt Pt Sc Pt Pt Pt Sc Pt Pt Pt Sc Pt Pt Pt Sc Pt Pt Pt Sc Pt Pt Pt Sc Pt Pt Pt Sc Pt Pt Pt Sc Pt Pt Pt Sc Pt Pt Pt Sc Pt Pt Pt Sc Pt Pt Pt", "substrate_atoms": 120, "positions_from_the_learned_potential_A": [[3.07, -5.39, 6.85], [0.07, -3.54, 7.58], [-1.59, -6.29, 7.43], [1.47, -4.53, 8.34], [0.09, -7.1, 8.11], [0.02, -3.57, 9.11], [-1.58, -6.28, 8.95], [-1.54, -8.05, 10.13], [-0.01, -5.38, 10.14], [1.55, -4.48, 11.25], [-0.0, -7.16, 11.25], [-0.0, -3.58, 12.02], [-1.55, -6.27, 12.02], [1.55, -4.48, 12.79], [-0.0, -7.16, 12.79], [-1.55, -8.06, 13.91], [-0.0, -5.37, 13.91], [-0.0, -3.58, 15.03], [-1.55, -6.27, 15.03], [1.55, -4.48, 15.8], [-0.0, -7.16, 15.8], [-0.0, -3.58, 16.57], [-1.55, -6.27, 16.57], [-1.55, -8.06, 17.69], [-0.0, -5.37, 17.69], [1.55, -4.48, 18.81], [-0.0, -7.16, 18.81], [-0.0, -3.58, 19.58], [-1.55, -6.27, 19.58], [1.55, -4.48, 20.32], [-0.01, -7.13, 20.32], [-1.37, -8.08, 21.51], [0.02, -5.42, 21.52], [-0.05, -3.6, 22.45], [-1.56, -6.24, 22.46], [1.72, -4.49, 23.5], [-0.01, -7.48, 23.6], [0.02, -3.65, 23.97], [-1.43, -6.27, 23.97], [-0.07, -5.34, 24.7], [1.52, -2.71, 6.85], [-1.48, -0.86, 7.58], [-3.14, -3.61, 7.43], [-0.08, -1.84, 8.34], [-1.46, -4.42, 8.11], [-1.53, -0.89, 9.11], [-3.13, -3.59, 8.95], [-3.09, -5.37, 10.13], [-1.56, -2.69, 10.14], [-0.0, -1.79, 11.25], [-1.55, -4.48, 11.25], [-1.55, -0.9, 12.02], [-3.1, -3.58, 12.02], [-0.0, -1.79, 12.79], [-1.55, -4.48, 12.79], [-3.1, -5.37, 13.91], [-1.55, -2.69, 13.91], [-1.55, -0.9, 15.03], [-3.1, -3.58, 15.03], [-0.0, -1.79, 15.8], [-1.55, -4.48, 15.8], [-1.55, -0.9, 16.57], [-3.1, -3.58, 16.57], [-3.1, -5.37, 17.69], [-1.55, -2.69, 17.69], [-0.0, -1.79, 18.81], [-1.55, -4.48, 18.81], [-1.55, -0.9, 19.58], [-3.1, -3.58, 19.58], [0.0, -1.8, 20.34], [-1.57, -4.48, 20.33], [1.55, -2.81, 21.39], [-1.56, -2.71, 21.43], [-1.46, -0.86, 22.93], [-3.1, -3.49, 22.65], [0.13, -1.87, 23.27], [-1.63, -4.53, 23.24], [-1.23, -0.92, 24.43], [-2.99, -3.48, 24.16], [-1.34, -2.83, 24.98], [-0.03, -0.02, 6.85], [1.62, -6.23, 7.58], [-0.04, -8.98, 7.43], [3.02, -7.21, 8.34], [1.64, -9.79, 8.11], [1.57, -6.26, 9.11], [-0.03, -8.96, 8.95], [-4.64, -2.68, 10.13], [1.54, -8.06, 10.14], [3.1, -7.16, 11.25], [1.55, -9.85, 11.25], [1.55, -6.27, 12.02], [-0.0, -8.95, 12.02], [3.1, -7.16, 12.79], [1.55, -9.85, 12.79], [0.0, 0.0, 13.91], [1.55, -8.06, 13.91], [1.55, -6.27, 15.03], [-0.0, -8.95, 15.03], [3.1, -7.16, 15.8], [1.55, -9.85, 15.8], [1.55, -6.27, 16.57], [-0.0, -8.95, 16.57], [0.0, 0.0, 17.69], [1.55, -8.06, 17.69], [3.1, -7.16, 18.81], [1.55, -9.85, 18.81], [1.55, -6.27, 19.58], [-0.0, -8.95, 19.58], [3.09, -7.16, 20.33], [-3.09, -1.79, 20.33], [-0.02, -10.5, 21.51], [1.33, -8.01, 21.53], [1.49, -6.27, 22.75], [0.01, -8.93, 22.52], [3.25, -6.96, 23.42], [1.41, -9.7, 23.36], [1.53, -6.38, 24.27], [0.42, -9.18, 25.29], [1.9, -8.04, 25.15], [-2.65, -5.83, 39.23], [-0.33, -1.82, 39.05], [-0.33, -4.48, 39.04], [-2.63, -3.15, 39.05], [-1.1, -3.15, 36.74], [1.23, -4.48, 36.7], [-3.42, -4.49, 36.7], [-1.1, -5.83, 36.7], [0.45, -5.83, 34.35], [-1.87, -4.49, 34.35], [-1.87, -7.17, 34.35], [0.45, -3.15, 34.35], [-2.65, -5.83, 31.97], [-0.32, -1.8, 31.97], [-0.32, -4.49, 31.97], [-2.65, -3.15, 31.97], [-1.09, -3.14, 29.54], [1.24, -4.47, 29.65], [-3.42, -4.46, 29.59], [-1.1, -5.81, 29.63], [0.5, -5.8, 27.37], [-1.88, -4.42, 27.19], [-1.83, -7.14, 27.27], [0.49, -3.08, 27.22], [2.0, -8.52, 39.23], [-0.33, -7.19, 39.05], [-0.33, -9.85, 39.04], [2.02, -5.83, 39.05], [-1.1, -8.52, 36.74], [1.23, -9.85, 36.7], [1.23, -7.18, 36.7], [3.55, -8.52, 36.7], [-4.2, -3.15, 34.35], [2.78, -7.17, 34.35], [-1.87, -1.8, 34.35], [0.45, -8.52, 34.35], [2.0, -8.52, 31.97], [-0.32, -7.17, 31.97], [-0.32, -9.86, 31.97], [2.0, -5.83, 31.97], [-1.1, -8.5, 29.61], [1.22, -9.86, 29.64], [1.2, -7.19, 29.61], [3.57, -8.51, 29.66], [-4.29, -3.02, 25.74], [2.89, -7.15, 27.38], [-1.78, -1.78, 27.33], [0.54, -8.53, 27.28]], "relaxed_positions_A": [[3.07, -5.39, 6.85], [0.07, -3.54, 7.58], [-1.59, -6.29, 7.43], [1.47, -4.53, 8.34], [0.09, -7.1, 8.11], [0.02, -3.57, 9.11], [-1.58, -6.28, 8.95], [-1.54, -8.05, 10.13], [-0.01, -5.38, 10.14], [1.55, -4.48, 11.25], [0.0, -7.16, 11.25], [0.0, -3.58, 12.02], [-1.55, -6.27, 12.02], [1.55, -4.48, 12.79], [0.0, -7.16, 12.79], [-1.55, -8.06, 13.91], [0.0, -5.37, 13.91], [0.0, -3.58, 15.03], [-1.55, -6.27, 15.03], [1.55, -4.48, 15.8], [0.0, -7.16, 15.8], [0.0, -3.58, 16.57], [-1.55, -6.27, 16.57], [-1.55, -8.06, 17.69], [0.0, -5.37, 17.69], [1.55, -4.48, 18.81], [0.0, -7.16, 18.81], [0.0, -3.58, 19.58], [-1.55, -6.27, 19.58], [1.55, -4.49, 20.33], [-0.01, -7.14, 20.33], [-1.41, -8.1, 21.48], [0.03, -5.39, 21.49], [-0.03, -3.58, 22.5], [-1.53, -6.24, 22.5], [1.71, -4.46, 23.5], [-0.03, -7.32, 23.39], [0.02, -3.63, 24.02], [-1.46, -6.25, 24.02], [-0.05, -5.34, 24.75], [1.52, -2.71, 6.85], [-1.48, -0.86, 7.58], [-3.14, -3.61, 7.43], [-0.08, -1.84, 8.34], [-1.46, -4.42, 8.11], [-1.53, -0.89, 9.11], [-3.13, -3.59, 8.95], [-3.09, -5.37, 10.13], [-1.56, -2.69, 10.14], [0.0, -1.79, 11.25], [-1.55, -4.48, 11.25], [-1.55, -0.9, 12.02], [-3.1, -3.58, 12.02], [0.0, -1.79, 12.79], [-1.55, -4.48, 12.79], [-3.1, -5.37, 13.91], [-1.55, -2.69, 13.91], [-1.55, -0.9, 15.03], [-3.1, -3.58, 15.03], [0.0, -1.79, 15.8], [-1.55, -4.48, 15.8], [-1.55, -0.9, 16.57], [-3.1, -3.58, 16.57], [-3.1, -5.37, 17.69], [-1.55, -2.69, 17.69], [0.0, -1.79, 18.81], [-1.55, -4.48, 18.81], [-1.55, -0.9, 19.58], [-3.1, -3.58, 19.58], [0.0, -1.8, 20.35], [-1.56, -4.48, 20.34], [1.56, -2.81, 21.38], [-1.55, -2.72, 21.4], [-1.48, -0.84, 23.07], [-3.09, -3.49, 22.69], [0.13, -1.86, 23.29], [-1.61, -4.52, 23.26], [-1.22, -0.91, 24.56], [-3.01, -3.45, 24.2], [-1.35, -2.82, 25.02], [-0.03, -0.02, 6.85], [1.62, -6.23, 7.58], [-0.04, -8.98, 7.43], [3.02, -7.21, 8.34], [1.64, -9.79, 8.11], [1.57, -6.26, 9.11], [-0.03, -8.96, 8.95], [-4.64, -2.68, 10.13], [1.54, -8.06, 10.14], [3.1, -7.16, 11.25], [1.55, -9.85, 11.25], [1.55, -6.27, 12.02], [0.0, -8.95, 12.02], [3.1, -7.16, 12.79], [1.55, -9.85, 12.79], [0.0, 0.0, 13.91], [1.55, -8.06, 13.91], [1.55, -6.27, 15.03], [0.0, -8.95, 15.03], [3.1, -7.16, 15.8], [1.55, -9.85, 15.8], [1.55, -6.27, 16.57], [0.0, -8.95, 16.57], [0.0, 0.0, 17.69], [1.55, -8.06, 17.69], [3.1, -7.16, 18.81], [1.55, -9.85, 18.81], [1.55, -6.27, 19.58], [0.0, -8.95, 19.58], [3.08, -7.16, 20.34], [-3.09, -1.79, 20.34], [-0.01, -10.5, 21.5], [1.35, -8.03, 21.48], [1.51, -6.26, 22.74], [0.01, -8.92, 22.55], [3.24, -6.93, 23.44], [1.41, -9.71, 23.37], [1.52, -6.36, 24.27], [0.48, -9.24, 25.5], [1.84, -8.01, 25.15], [-2.65, -5.81, 39.4], [-0.33, -1.8, 39.22], [-0.33, -4.46, 39.21], [-2.63, -3.13, 39.21], [-1.1, -3.13, 36.91], [1.23, -4.46, 36.86], [-3.42, -4.47, 36.87], [-1.1, -5.81, 36.86], [0.45, -5.81, 34.52], [-1.87, -4.47, 34.52], [-1.87, -7.15, 34.52], [0.45, -3.13, 34.52], [-2.65, -5.81, 32.14], [-0.32, -1.78, 32.14], [-0.32, -4.47, 32.14], [-2.65, -3.13, 32.14], [-1.09, -3.13, 29.69], [1.24, -4.46, 29.81], [-3.42, -4.45, 29.79], [-1.1, -5.8, 29.8], [0.51, -5.8, 27.55], [-1.88, -4.4, 27.34], [-1.83, -7.13, 27.42], [0.48, -3.07, 27.39], [2.0, -8.5, 39.4], [-0.33, -7.17, 39.22], [-0.33, -9.83, 39.21], [2.02, -5.81, 39.21], [-1.1, -8.5, 36.91], [1.23, -9.84, 36.86], [1.23, -7.16, 36.87], [3.55, -8.5, 36.86], [-4.2, -3.13, 34.52], [2.78, -7.15, 34.52], [-1.87, -1.78, 34.52], [0.45, -8.5, 34.52], [2.0, -8.5, 32.14], [-0.32, -7.15, 32.14], [-0.32, -9.84, 32.14], [2.0, -5.81, 32.14], [-1.1, -8.49, 29.76], [1.23, -9.85, 29.81], [1.21, -7.18, 29.78], [3.57, -8.5, 29.82], [-4.26, -3.08, 25.8], [2.9, -7.14, 27.51], [-1.78, -1.77, 27.46], [0.55, -8.52, 27.43]], "largest_force_eV_per_A": 0.028}, "notes_on_the_results": {"warnings": ["LiO's bare levels, and so the dipole, are those of its partly filled plane, and may be far from a real surface's. So may the line-up, where the crystals hardly bond.", "The joined cell has rearranged, moving an atom of O in LiO by 1.5 Å and an atom of Sc in ScPt₃ by 1.6 Å, and another search could end elsewhere.", "The crystals have begun to react or mix, and the values include that. These atoms have lost at least half of their shortest bonds to their own crystal, and are bonded to the other: 1 O of LiO (from O to Sc)."]}, "run_times": ["structure search with the learned potential PET-MAD and D3 (168 atoms): 281 s on 16 vCPUs (Intel Xeon).", "r²SCAN+rVV10 potentials and edges of a bulk crystal in our DFT code (8 atoms): 4 s on 16 vCPUs (AMD EPYC).", "HSE06 band edges of a bulk crystal in our DFT code (8 atoms): 3 s on 16 vCPUs (AMD EPYC).", "r²SCAN+rVV10 relaxation of a slab in our DFT code, 3 runs (48 to 168 atoms): 43 to 392 s each on 16 vCPUs (AMD EPYC, Intel Xeon).", "r²SCAN+rVV10 single point of a slab in our DFT code, 3 runs (48 to 168 atoms): 50 to 437 s each on 16 vCPUs (AMD EPYC)."]}